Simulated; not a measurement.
{"series": "Pairs of O on a site of N with a defect on a site of Al in wurtzite AlN, at the charge +1", "what_changes": "the partner", "about": "These values are gathered from the members' own records, and the series may have further members that aren't given here. A pair of members is compared in the methods that have both. The methods disagree on it if two put it in opposite orders, each by more than any stated margin, and it's otherwise too close to tell if one is within that margin. Signs are counted likewise. A percentage is null where the mean size is within the margin. Agreement between methods doesn't show that they're right.", "quantities": [{"quantity": "the relaxation volume with the Fermi level tied to the conduction band's edge, in Å³", "methods_and_checks": ["Plane-wave PAW DFT, from supercells' stresses, with each method on its own lattice. Against measurements, and as a share of their mean size, HSE06 missed the volumes of 12 dopants in Si, Ge, GaAs and diamond by 20% on average, the pressure shifts of 16 levels in Si, Ge, GaAs and InP by 19%, and the traceless dipoles of 6 defects in Si and diamond by 26%, with every clear sign right. Most of those levels' shifts are largely the band's own. No other host was checked, and so no oxide or nitride."], "members": [{"member": "B on a site of Al", "HSE06": -0.2, "DD-r²SCAN": -0.1, "r²SCAN": -0.3}, {"member": "Ca on a site of Al", "HSE06": 17.4, "DD-r²SCAN": 17.3, "r²SCAN": 17.2}, {"member": "Ga on a site of Al", "HSE06": 8.3, "DD-r²SCAN": 8.1, "r²SCAN": 8.1}, {"member": "Hf on a site of Al", "HSE06": 15.5, "DD-r²SCAN": 15.3, "r²SCAN": 15.3}, {"member": "Li on a site of Al", "HSE06": 9.8, "DD-r²SCAN": 9.9, "r²SCAN": 9.0}, {"member": "Mg on a site of Al", "HSE06": 10.9, "DD-r²SCAN": 10.9, "HSEsol": 10.5}, {"member": "Sc on a site of Al", "HSE06": 12.5, "DD-r²SCAN": 12.5, "r²SCAN": 12.4}, {"member": "Ti on a site of Al", "HSE06": 10.5, "DD-r²SCAN": 10.5, "r²SCAN": 10.3}, {"member": "Y on a site of Al", "HSE06": 17.8, "DD-r²SCAN": 17.8, "r²SCAN": 17.8}, {"member": "Zn on a site of Al", "HSE06": 9.9, "DD-r²SCAN": 9.9, "r²SCAN": 9.2}, {"member": "Zr on a site of Al", "HSE06": 15.0, "DD-r²SCAN": 15.2, "r²SCAN": 15.1}], "agreement": {"margin": 0.7, "all methods": {"on_each_member's_sign": {"agree": 10, "disagree": 0, "too_close_to_tell": 1}, "on_each_pair's_order": {"agree": 49, "disagree": 0, "too_close_to_tell": 6}}, "DD-r²SCAN against HSE06": {"on_each_member's_sign": {"agree": 10, "disagree": 0, "too_close_to_tell": 1}, "on_each_pair's_order": {"agree": 49, "disagree": 0, "too_close_to_tell": 6}, "mean_difference": -0.00909, "mean_absolute_difference_as_percent_of_the_mean_size": 0.7, "mean_absolute_difference_in_changes_between_members_as_percent_of_their_mean_size": 2.4}, "r²SCAN against HSE06": {"on_each_member's_sign": {"agree": 9, "disagree": 0, "too_close_to_tell": 1}, "on_each_pair's_order": {"agree": 40, "disagree": 0, "too_close_to_tell": 5}, "mean_difference": -0.24, "mean_absolute_difference_as_percent_of_the_mean_size": 2.2, "mean_absolute_difference_in_changes_between_members_as_percent_of_their_mean_size": 5.1}}}]}